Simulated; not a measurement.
{"series": "Adsorption of the hydrogen halides on α-cristobalite SiO₂(101) with 4.9 Si–CH₃ per nm²", "what_changes": "the halogen", "about": "These values are gathered from the members' own records, and the series may have further members that aren't given here. A pair of members is compared in the methods that have both. The methods disagree on it if two put it in opposite orders, each by more than any stated margin, and it's otherwise too close to tell if one is within that margin. Signs are counted likewise. A percentage is null where the mean size is within the margin. Agreement between methods doesn't show that they're right.", "quantities": [{"quantity": "adsorption energy, in eV", "methods_and_checks": ["Plane-wave PAW DFT, with one adsorbate in a periodic slab's cell. A learned potential proposed the poses, r²SCAN+rVV10 relaxed the best, and the other functionals took its lowest structure, which they relaxed again on metals and left as it was elsewhere, so another form may be lower in them. Each value is for the lowest structure found in which the adsorbate stays whole, counted from the clean slab and the free adsorbate, and is negative for binding. A member that reacted in every start, or in effect in its lowest structure, is missing. Reactions weren't searched for and no barrier was calculated, so a member with no remark on a lower product may be only metastable too. Members can also differ in their cell, as each one's coverage shows, and unlike surfaces in their slab's thickness and in how fully they're ended."], "members": [{"member": "HF", "note": "0.6 per nm²; hydrogen-bonded; its class is unchecked against measurements", "r²SCAN+rVV10": -0.47, "rev-vdW-DF2": -0.4, "RPBE-D3": -0.36, "HSE06-D3": -0.38, "ωB97M-V": -0.42}, {"member": "HCl", "note": "0.6 per nm²; hydrogen-bonded; its class is unchecked against measurements", "r²SCAN+rVV10": -0.33, "rev-vdW-DF2": -0.31, "RPBE-D3": -0.32, "HSE06-D3": -0.34, "ωB97M-V": -0.3}, {"member": "HBr", "note": "0.6 per nm²; hydrogen-bonded; its class is unchecked against measurements", "r²SCAN+rVV10": -0.3, "rev-vdW-DF2": -0.28, "RPBE-D3": -0.31, "HSE06-D3": -0.33, "ωB97M-V": -0.28}], "agreement": {"margin": 0.05, "all methods": {"on_each_member's_sign": {"agree": 3, "disagree": 0}, "on_each_pair's_order": {"agree": 0, "disagree": 0, "too_close_to_tell": 3}}, "rev-vdW-DF2 against r²SCAN+rVV10": {"on_each_member's_sign": {"agree": 3, "disagree": 0}, "on_each_pair's_order": {"agree": 2, "disagree": 0, "too_close_to_tell": 1}, "mean_difference": 0.0367, "mean_absolute_difference_as_percent_of_the_mean_size": 10.0, "mean_absolute_difference_in_changes_between_members_as_percent_of_their_mean_size": 29.4}, "RPBE-D3 against r²SCAN+rVV10": {"on_each_member's_sign": {"agree": 3, "disagree": 0}, "on_each_pair's_order": {"agree": 0, "disagree": 0, "too_close_to_tell": 3}, "mean_difference": 0.0367, "mean_absolute_difference_as_percent_of_the_mean_size": 11.8, "mean_absolute_difference_in_changes_between_members_as_percent_of_their_mean_size": 70.6}, "HSE06-D3 against r²SCAN+rVV10": {"on_each_member's_sign": {"agree": 3, "disagree": 0}, "on_each_pair's_order": {"agree": 0, "disagree": 0, "too_close_to_tell": 3}, "mean_difference": 0.0167, "mean_absolute_difference_as_percent_of_the_mean_size": 11.8, "mean_absolute_difference_in_changes_between_members_as_percent_of_their_mean_size": 70.6}, "ωB97M-V against r²SCAN+rVV10": {"on_each_member's_sign": {"agree": 3, "disagree": 0}, "on_each_pair's_order": {"agree": 2, "disagree": 0, "too_close_to_tell": 1}, "mean_difference": 0.0333, "mean_absolute_difference_as_percent_of_the_mean_size": 9.1, "mean_absolute_difference_in_changes_between_members_as_percent_of_their_mean_size": 17.6}}}]}